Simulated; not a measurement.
{"formula": "Ti5RhIr6", "space_group": "Immm", "property": "plasma frequency and Fermi velocity", "method": {"name": "r²SCAN", "program": "The DFT code and BoltzTraP2 26.3.1", "known_error": "In our tests on 28 metals, its plasma frequencies missed the measured ones by 13% in the median and were mostly too high, most of all in the magnets Fe and FeSn, at 1.7 and 2.6 times the measured."}, "notes": ["BoltzTraP2 interpolated the bands from 1319 irreducible k-points. The sums over the Fermi surface are at 300 K, without spin–orbit coupling. The plasma frequency is Drude's, unscreened. All electrons are taken to have one mean free path λ, which isn't calculated. Correlations that make electrons heavier are left out."], "structure": {"cell": {"a": 4.097, "b": 7.024, "c": 12.259}, "sites": [["Ti", "2a", 0, 0, 0], ["Ti", "4i", 0, 0, 0.3601], ["Ti", "4j", 0.5, 0, 0.1841], ["Rh", "2d", 0.5, 0, 0.5], ["Ir", "4h", 0, 0.2816, 0.5], ["Ir", "8l", 0, 0.2318, 0.1684]], "relaxed_in": "r²SCAN", "starting_structure": "a guess, made by putting other elements into another crystal's structure, and relaxing or resizing it with learned potentials"}, "values": {"plasma_frequency_eV": 2.69, "rms_fermi_velocity_1e5_m_per_s": 2.93, "resistivity_times_mean_free_path_1e-16_ohm_m2": 23.2, "lowest_plasma_frequency_eV": 2.13, "highest_plasma_frequency_eV": 3.12, "resistivity_times_mean_free_path_along_best_axis_1e-16_ohm_m2": 17.2, "resistivity_times_mean_free_path_along_worst_axis_1e-16_ohm_m2": 43.5}, "ground_state": {"method": "r²SCAN", "program": "dft", "energy_above_hull_meV_per_atom": 12, "magnetic_order": "none"}, "notes_on_the_results": {"notes": ["The plasma frequency is 3.12 eV along a, 2.73 along b and 2.13 along c, with a root mean square of 2.69. On their own k-mesh, these sums have 0.48 states per eV and atom at the Fermi level.", "The resistivity times λ is 17.2 × 10⁻¹⁶ Ω m² along a, 20.7 along b and 43.5 along c, with a harmonic mean of 23.2."]}, "run_times": {"this_property": ["r²SCAN single point with band energies, 8 runs (12 atoms, 240 k-points): from 12 s (bands at 93 k-points) to 28 s (bands at 660 k-points) on 16 vCPUs (AMD EPYC), summing to 2.6 min.", "BoltzTraP2, band interpolation and Boltzmann transport, 4 runs (12 atoms, 8 bands): from 6 s (93 irreducible k-points) to 19 s (1,319 irreducible k-points) on 4 vCPUs (AMD EPYC), summing to 39 s.", "Together these used 44 vCPU-minutes."]}}